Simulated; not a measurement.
{"formula": "Pd5Pt", "space_group": "C2/m", "property": "magnetic ordering temperature, exchange couplings and magnons", "method": {"name": "r²SCAN linear response, with a classical Monte Carlo", "program": "The DFT code and UppASD 6.0.2"}, "notes": ["The spins are turned slightly, with all the electrons free to relax, and the energy is mapped on E = −Σ J e·e over pairs of unit vectors, so a positive J favours parallel spins.", "The Curie–Weiss temperature is much rougher than an ordering temperature, and can have the wrong sign where couplings compete.", "A coupling's neighbours are the number of such pairs that an atom of its first site has, on average.", "An element's sites are numbered as they come in the structure.", "The values leave out spin–orbit coupling.", "The remaining notes are on the crystal's structure and ground state.", "The magnetic orders were compared without spin–orbit coupling, which is strong on Pt, and can change which is lowest."], "caution": "Some of these results are doubtful; see the notes after them.", "values": {"curie_temperature_K": 364, "mean_field_temperature_K": 470, "curie_weiss_temperature_K": 469, "model_keeps_the_order": true, "magnon_bandwidth_meV": 861, "mean_spins_with_what_they_induce_μB": {"Pd1": 0.38, "Pd2": 0.4, "Pd3": 0.38, "Pt": 0.49}, "chief_couplings": [{"pair": "Pd2–Pd2", "distance_Å": 2.75, "neighbours": 1, "J_meV": 6.2}, {"pair": "Pd2–Pt", "distance_Å": 2.76, "neighbours": 2, "J_meV": 13.8}, {"pair": "Pd1–Pd2", "distance_Å": 2.76, "neighbours": 4, "J_meV": 7.8}, {"pair": "Pd1–Pd2", "distance_Å": 2.78, "neighbours": 2, "J_meV": 8.7}, {"pair": "Pd1–Pd3", "distance_Å": 2.77, "neighbours": 4, "J_meV": 6.4}, {"pair": "Pd3–Pd3", "distance_Å": 2.77, "neighbours": 3, "J_meV": 5.6}, {"pair": "Pd3–Pt", "distance_Å": 2.77, "neighbours": 3, "J_meV": 12.2}, {"pair": "Pd1–Pt", "distance_Å": 2.77, "neighbours": 2, "J_meV": 11.5}, {"pair": "Pd2–Pd3", "distance_Å": 2.77, "neighbours": 4, "J_meV": 7.1}]}, "structure": {"cell": {"a": 4.797, "b": 8.311, "c": 4.792, "beta": 109.36}, "sites": [["Pd", "2a", 0, 0, 0], ["Pd", "4g", 0, 0.3346, 0], ["Pd", "4h", 0, 0.1671, 0.5], ["Pt", "2d", 0, 0.5, 0.5]], "relaxed_in": "r²SCAN", "starting_structure": "a guess, made by putting other elements into another crystal's structure, and relaxing or resizing it with learned potentials"}, "ground_state": {"method": "r²SCAN", "program": "dft", "energy_above_hull_meV_per_atom": 2, "magnetic_order": "ferromagnetic"}, "notes_on_the_results": {"notes": ["In this calculation it is a metal.", "All of one atom's couplings add up to: Pd1 +107, Pd2 +117, Pd3 +109, Pt +158 meV. The model fades them out between 12 and 24 Å, and each sum is of the faded ones, though the chief couplings are given whole.", "In the model this order is stable against every small turn, so no spiral, canting or other order lies lower.", "Moments this small change their size as they turn, which the model leaves out, so the temperatures may be wrong by a factor of two or more.", "The magnons are from linear spin-wave theory without anisotropy, and the stiffness D of ħω = Dq² is 453 meV Å². That is an exchange stiffness A of 4.9 pJ/m. But the long waves depend too much on distant couplings for that to be given as a value. The higher magnons would be broadened by the electrons' spin flips. The model holds these small moments at a fixed size, so its magnons may be far off.", "The response is on a k-mesh of 972 points, with a smearing of 0.1 eV.", "A metal's distant couplings converge slowly. In our test on 142 metals of up to 16 atoms, by the force theorem, a k-mesh 1.5 times as fine, with the couplings faded out by 36 Å, changed the mean-field temperature by a median 1%. It changed those stiffnesses and magnon speeds that we would give as values by a median 3%, and one in ten by over 14%, and it reversed the order's stability against small turns in 9 of the metals.", "The remaining notes are on the crystal's structure and ground state.", "DFT often gives a metal weak moments that the real one lacks, so this one's may not be real.", "Spin–orbit coupling takes the ground state's density of states at the Fermi level from 1.39 to 1.66 per eV per atom. So large a change may come from a sharp peak, and is then unreliable.", "Spin–orbit coupling takes the ground state's largest spin moment from 0.51 to 0.35 μB."]}, "run_times": {"this_property": ["r²SCAN single point (6 atoms, 192 k-points, spin-polarised, light settings): 11 s on 4 vCPUs (AMD EPYC).", "r²SCAN single point with exchange couplings (6 atoms, 972 k-points, spin-polarised): 21 min on 16 vCPUs (Intel Xeon).", "UppASD, classical Heisenberg Monte Carlo temperature scan with the model's ground state and spin waves (6 spins and 11,714 couplings per cell, supercells of some thousands of spins): 13 min on 4 vCPUs (AMD EPYC).", "Together these used 6.4 vCPU-hours."]}}